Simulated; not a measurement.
{"series": "Vacancies, alone or with a guest, diffusing along the Σ3 (112)[1-10] symmetric tilt boundary of MgO (rock salt)", "what_changes": "the moving element or its charge", "about": "These values are gathered from the members' own records, and the series may have further members that aren't given here. A pair of members is compared in the methods that have both. The methods disagree on it if two put it in opposite orders, each by more than any stated margin, and it's otherwise too close to tell if one is within that margin. Signs are counted likewise. A percentage is null where the mean size is within the margin. Agreement between methods doesn't show that they're right.", "quantities": [{"quantity": "migration barrier in the easiest direction, in eV", "methods_and_checks": ["r²SCAN forms and saddles in the DFT code, from a learned potential's search, with the other methods as single points on those structures, scaled to their own lattices. They're at 0 K, with one defect in a small periodic cell. Each migration barrier counts from the lowest state in its own cell, so a boundary that binds the mover can have a higher one than the crystal and still carry more. A migration barrier leaves out the cost of forming the defect. A charged cell has no correction for its images. No antisites were sought. DD-PBE0 is a dielectric-dependent hybrid, whose share of exact exchange, 0.333, is one over r²SCAN's electronic permittivity of the host. This sort missed its lab check, of migration barriers in oxides. The mean error of r²SCAN was 2.69 eV for 6 measured activation energies, none in HfO₂ (75% of their size, with all of ours too low). Differences between movers in one oxide were off by 2.33 eV, or 166% of their measured size. A measured one can include the cost of forming the defect, which a migration barrier doesn't."], "members": [{"member": "the O vacancy, at charge +2", "r²SCAN": 1.49, "HSE06": 1.48, "DD-PBE0": 1.51, "PBEsol": 1.37}, {"member": "the O vacancy, at charge 0", "r²SCAN": 2.78, "HSE06": 2.79, "DD-PBE0": 2.93, "PBEsol": 2.4}], "agreement": {"margin": 0.05, "all methods": {"on_each_member's_sign": {"agree": 2, "disagree": 0}, "on_each_pair's_order": {"agree": 1, "disagree": 0}}, "HSE06 against r²SCAN": {"on_each_member's_sign": {"agree": 2, "disagree": 0}, "on_each_pair's_order": {"agree": 1, "disagree": 0}, "mean_difference": 0.0, "mean_absolute_difference_as_percent_of_the_mean_size": 0.5, "mean_absolute_difference_in_changes_between_members_as_percent_of_their_mean_size": 1.6}, "DD-PBE0 against r²SCAN": {"on_each_member's_sign": {"agree": 2, "disagree": 0}, "on_each_pair's_order": {"agree": 1, "disagree": 0}, "mean_difference": 0.085, "mean_absolute_difference_as_percent_of_the_mean_size": 4.0, "mean_absolute_difference_in_changes_between_members_as_percent_of_their_mean_size": 10.1}, "PBEsol against r²SCAN": {"on_each_member's_sign": {"agree": 2, "disagree": 0}, "on_each_pair's_order": {"agree": 1, "disagree": 0}, "mean_difference": -0.25, "mean_absolute_difference_as_percent_of_the_mean_size": 11.7, "mean_absolute_difference_in_changes_between_members_as_percent_of_their_mean_size": 20.2}}}, {"quantity": "migration barrier in the easiest direction less the perfect crystal's, in eV", "methods_and_checks": ["r²SCAN forms and saddles in the DFT code, from a learned potential's search, with the other methods as single points on those structures, scaled to their own lattices. They're at 0 K, with one defect in a small periodic cell. Each migration barrier counts from the lowest state in its own cell, so a boundary that binds the mover can have a higher one than the crystal and still carry more. A migration barrier leaves out the cost of forming the defect. A charged cell has no correction for its images. No antisites were sought. DD-PBE0 is a dielectric-dependent hybrid, whose share of exact exchange, 0.333, is one over r²SCAN's electronic permittivity of the host. This sort missed its lab check, of migration barriers in oxides. The mean error of r²SCAN was 2.69 eV for 6 measured activation energies, none in HfO₂ (75% of their size, with all of ours too low). Differences between movers in one oxide were off by 2.33 eV, or 166% of their measured size. A measured one can include the cost of forming the defect, which a migration barrier doesn't."], "members": [{"member": "the O vacancy, at charge +2", "r²SCAN": -0.74, "HSE06": -0.69, "DD-PBE0": -0.71, "PBEsol": -0.71}, {"member": "the O vacancy, at charge 0", "note": "For the O vacancy, in the perfect crystal: the final single point at its highest point in any direction is magnetic, which lowers it by 0.16 eV in r²SCAN, and it wasn't relaxed in that state.", "r²SCAN": -1.89, "HSE06": -1.96, "DD-PBE0": -2.01, "PBEsol": -1.85}], "agreement": {"margin": 0.05, "all methods": {"on_each_member's_sign": {"agree": 2, "disagree": 0}, "on_each_pair's_order": {"agree": 1, "disagree": 0}}, "HSE06 against r²SCAN": {"on_each_member's_sign": {"agree": 2, "disagree": 0}, "on_each_pair's_order": {"agree": 1, "disagree": 0}, "mean_difference": -0.01, "mean_absolute_difference_as_percent_of_the_mean_size": 4.6, "mean_absolute_difference_in_changes_between_members_as_percent_of_their_mean_size": 10.4}, "DD-PBE0 against r²SCAN": {"on_each_member's_sign": {"agree": 2, "disagree": 0}, "on_each_pair's_order": {"agree": 1, "disagree": 0}, "mean_difference": -0.045, "mean_absolute_difference_as_percent_of_the_mean_size": 5.7, "mean_absolute_difference_in_changes_between_members_as_percent_of_their_mean_size": 13.0}, "PBEsol against r²SCAN": {"on_each_member's_sign": {"agree": 2, "disagree": 0}, "on_each_pair's_order": {"agree": 1, "disagree": 0}, "mean_difference": 0.035, "mean_absolute_difference_as_percent_of_the_mean_size": 2.7, "mean_absolute_difference_in_changes_between_members_as_percent_of_their_mean_size": 0.9}}}]}